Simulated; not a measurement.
{"reaction": "MoCl2F3 + HF → MoClF4 + HCl", "what": "Protolysis in the gas: the F of HF takes the place of Cl on Mo, and that leaves with its H.", "about": "One reaction of two uncharged molecules in the gas. The first is a precursor for atomic layer or chemical vapour deposition, a fragment of one or the product of its earlier exchanges, and the other a co-reactant, etchant, by-product or radical that it may meet. Such reactions run where doses overlap, and are only analogues of those on a surface. The reaction was listed by rule, so the same pair may react faster in another way, and its molecules may never have been made. Each is taken as a monomer, though some, such as BH3 and many of Al's, dimerise. Formulas show which atoms are joined, and no multiple bonds.", "method": {"program": "PySCF 2.15.1, in Gaussian basis sets with density fitting. Elements beyond Kr have scalar-relativistic core potentials, and lighter ones no relativity.", "search": "The learned potential OrbMol-v2 searched each molecule's shapes, conformers and spins. It sought the path from random guesses with the bonds half made, and by drawing the free molecules together, and followed each saddle down on both sides. Isomers of one complex are taken to interconvert freely.", "structures": "The lowest few forms of each molecule and the lowest path's saddles were relaxed in ωB97X-D3(BJ), in def2-TZVP with def2-SVP on C and H. So were that path's intermediates, and the reactants' complex and the deepest one where the potential binds them by over 34 kJ/mol, in one whole spin. That functional also gave the harmonic vibrations (by finite differences), the dipoles, the Mayer bond orders and the Hirshfeld charges, whose free atoms are spherical, spin-restricted Hartree–Fock ones.", "energies": "Single points on those structures in def2-TZVPD, with no counterpoise correction. ωB97M-V is the main method, and each molecule has the spin that is lowest in it. Open shells are unrestricted, and so is a singlet saddle, pair's complex or molecule with a partly filled d shell, where ωB97X-D3(BJ) finds that lower. Those states were tested for stability only in that functional, from which the others start. The d⁰ molecules of Cr, Ru and Os were tested too, unless a doubt says otherwise, but are taken as open shells only where all four functionals prefer that by 8 kJ/mol or more, since exact exchange favours it. Other singlet molecules are restricted and untested. r²SCAN has no exact exchange, and usually puts barriers too low. Spin–orbit coupling is left out, but for the levels of free O, OH and halogen atoms, which are from separate first-order PBE0 runs in our DFT code.", "CCSD(T)": "On restricted Hartree–Fock orbitals with a frozen core, in def2-TZVPP, plus MP2's change on going to def2-QZVPP. It isn't extrapolated to a complete basis. Transition metals' outer s and p shells, and the d shells of Ga to Br and In to I, are correlated in these valence bases with no counterpoise correction, which overbinds their saddles and complexes (by up to 26 kJ/mol, or 39%, in a few tests in MP2).", "thermal_terms": "Ideal gases at 1 bar, of rigid rotors with unscaled harmonic vibrations, each in one conformer. The entropy of modes under about 100 cm⁻¹ is damped by Grimme's formula. All the methods share these terms.", "rates": "Transition-state theory from the free reactants over each saddle, with Eckart's tunnelling. That is in series with their meeting, as hard spheres 5 Å across, and with the products' parting, by detailed balance with such a meeting (or for a single product, with its falling apart at kT/h). They're forward rates, in the limit of high pressure, with any complex in a steady state. An error of 10 kJ/mol changes one eightfold at 300 °C. The shared entropies' error can be tenfold too, and isn't in the spread."}, "known_errors": ["Against measurements on small molecules, ωB97M-V missed three of our five marks. Its reaction enthalpies are off by 7 kJ/mol on average (8%) in 27 cases with no transition metal, which passed, and by 20 (24%) in 14 with one, which missed. Its 16 rates of abstraction are off threefold on average, which passed. Its 12 other rates are off twentyfold, and their changes between like cases by 106%, which missed. The worst are its only two of transition metals: Ti(NMe2)4 with NH3 is ten million times too slow, for no known reason, and Fe(CO)4 with H2, which changes spin, 20,000 times too fast. Its 20 activation energies are off by 7 kJ/mol (42%), which missed. In that order CCSD(T), which lacks that Ti case, is off by 6%, 16%, elevenfold, eightfold and 21%. Four more cases have no calculated rate. Nearly all the rates are of silanes and germanes, and none is of Mo, W, Ru, Rh or Ir, nor of an exchange between centres, a silylation, an addition to an oxo or a transfer of O.", "In 47 random cases with a rate, most of them small, a separate search from other random starts gave one over ten times higher in 1 (2%), by 300,000 times, and over ten times lower in 2.", "DFT refines only the potential's lowest saddle for a stage, unless that fails. "], "molecules": {"MoCl2F3": {"spin": "doublet", "reacting_bonds": ["Mo–Cl 2.21 Å, order 1.19"], "charges_e": ["Mo +0.91"], "dipole_D": 0.32, "symmetry_number": 1}, "HF": {"spin": "singlet", "reacting_bonds": ["H–F 0.93 Å, order 0.97"], "dipole_D": 1.9, "symmetry_number": 1}, "MoClF4": {"spin": "doublet", "reacting_bonds": ["Mo–F 1.87 Å, order 0.89"], "charges_e": ["Mo +0.98"], "dipole_D": 0.1, "symmetry_number": 2}, "HCl": {"spin": "singlet", "reacting_bonds": ["H–Cl 1.28 Å, order 0.99"], "dipole_D": 1.26, "symmetry_number": 1}}, "reaction_enthalpy_at_298_K_kJ_mol": {"ωB97M-V": -11.7, "PW6B95-D3(BJ)": -3.5, "PBE0-D3(BJ)": -1.0, "r²SCAN-D4": -8.3, "CCSD(T)": -1.7, "range": "10.7 kJ/mol, of values near zero", "signs": "too near zero to tell"}, "of_which_zero_point_kJ_mol": -4.3, "reaction_entropy_at_298_K_J_mol_K": -2.3, "ωB97M-V_reaction_free_energy_at_1_bar_kJ_mol": {"100 °C": -10.9, "200 °C": -10.7, "300 °C": -10.5, "400 °C": -10.3}, "paths": [{"whole_spin": "doublet", "tries": 216, "path": "The lowest found. A lower one may exist.", "stages": [{"saddle_between": "the reactants' complex and the products' complex, by descents in DFT", "imaginary_mode_cm-1": "680i", "enthalpy_over_the_free_reactants_at_298_K_kJ_mol": {"ωB97M-V": -7.5, "PW6B95-D3(BJ)": 0.1, "PBE0-D3(BJ)": -3.8, "r²SCAN-D4": -20.3, "CCSD(T)": 0.3, "range": "20.6 kJ/mol, of values near zero", "signs": "too near zero to tell"}, "of_which_zero_point_kJ_mol": -3.3, "entropy_at_298_K_J_mol_K": -151.9, "parting": ["Mo–Cl 2.56 Å, order 0.59", "H–F 1.24 Å, order 0.34"], "forming": ["Mo–F 2.05 Å, order 0.51", "H–Cl 1.50 Å, order 0.56"], "charge_on_the_first_reactants_atoms_e": 0.08, "spin_on_them": 0.97, "structure_Å": "Mo 0.00 0.00 0.00; Cl -0.28 1.20 -1.84; Cl 0.94 -1.63 1.74; F -0.83 -1.51 -0.55; F -1.50 0.65 0.84; F 1.11 1.13 0.87; F 1.72 -0.92 -0.64; H 1.69 -1.49 0.46"}], "lowest_complexes_found": [{"what": "the reactants' complex", "enthalpy_over_the_free_reactants_at_298_K_kJ_mol": {"ωB97M-V": -37.1, "PW6B95-D3(BJ)": -32.3, "PBE0-D3(BJ)": -30.2, "r²SCAN-D4": -39.6, "range": "9.4 kJ/mol, 27% of their mean size", "signs": "agree"}, "entropy_at_298_K_J_mol_K": -130.7, "parting": ["Mo–Cl 2.32 Å, order 1.03", "H–F 0.94 Å, order 0.90"], "forming": ["Mo–F 2.40 Å, order 0.22", "H–Cl 2.50 Å, order 0.05"], "charge_on_the_first_reactants_atoms_e": -0.12, "spin_on_them": 0.99}]}], "rates": {"°C": [100, 200, 300, 400], "log10_rate_constant_cm3_per_molecule_and_s": {"ωB97M-V": [-13.3, -13.3, -13.3, -13.3], "PW6B95-D3(BJ)": [-14.2, -14.1, -14.0, -13.9], "PBE0-D3(BJ)": [-13.7, -13.6, -13.6, -13.5], "r²SCAN-D4": [-11.5, -11.9, -12.2, -12.3], "CCSD(T)": [-14.2, -14.1, -14.0, -13.9], "range": [2.7, 2.2, 1.8, 1.6]}, "ωB97M-V_log10_chance_per_collision": [-4.0, -4.1, -4.2, -4.2], "ωB97M-V_limited_at_300_°C_by": "a saddle", "ωB97M-V_tunnelling_factor_at_the_highest_saddle": [1.0, 1.0, 1.0, 1.0]}, "run_times": ["search over shapes, conformers and spins, with the learned potential OrbMol-v2, 4 runs (2 to 6 atoms): 10 to 26 s each on 4 vCPUs (AMD EPYC, Intel Xeon).", "ωB97X-D3(BJ) relaxations and vibrations, and single points in four functionals, in PySCF, 2 runs (6 atoms): 1,111 to 1,573 s each on 16 vCPUs (AMD EPYC).", "ωB97X-D3(BJ) relaxations and vibrations, and single points in four functionals, in PySCF, 2 runs (2 atoms): 8 to 10 s each on 4 vCPUs (AMD EPYC).", "search for a reaction's path, with the learned potential OrbMol-v2, 2 runs (8 atoms): 129 to 355 s each on 16 vCPUs (AMD EPYC).", "ωB97X-D3(BJ) saddle search and vibrations, and single points in four functionals, in PySCF (8 atoms): 2,049 s on 8 vCPUs (AMD EPYC).", "ωB97X-D3(BJ) relaxation of a complex, its vibrations, and single points in four functionals, in PySCF (8 atoms): 882 s on 8 vCPUs (Intel Xeon).", "CCSD(T) in a triple-zeta basis, and MP2 in that and a quadruple-zeta one, in PySCF (8 atoms): 7,306 s on 32 vCPUs (Intel Xeon).", "CCSD(T) in a triple-zeta basis, and MP2 in that and a quadruple-zeta one, in PySCF, 2 runs (6 atoms): 2,397 to 3,074 s each on 16 vCPUs (AMD EPYC, Intel Xeon).", "CCSD(T) in a triple-zeta basis, and MP2 in that and a quadruple-zeta one, in PySCF, 2 runs (2 atoms): 4 s each on 4 vCPUs (AMD EPYC)."]}